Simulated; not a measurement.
{"formula": "Nb10Si6C", "space_group": "P-31m", "property": "plasma frequency and Fermi velocity", "method": {"name": "r²SCAN", "program": "The DFT code and BoltzTraP2 26.3.1", "known_error": "In our tests on 28 metals, its plasma frequencies missed the measured ones by 13% in the median and were mostly too high, most of all in the magnets Fe and FeSn, at 1.7 and 2.6 times the measured."}, "notes": ["BoltzTraP2 interpolated the bands from 256 irreducible k-points. The sums over the Fermi surface are at 300 K, without spin–orbit coupling. The plasma frequency is Drude's, unscreened. All electrons are taken to have one mean free path λ, which isn't calculated. Correlations that make electrons heavier are left out."], "values": {"plasma_frequency_eV": 3.35, "rms_fermi_velocity_1e5_m_per_s": 3.65, "resistivity_times_mean_free_path_1e-16_ohm_m2": 16.9, "lowest_plasma_frequency_eV": 3.34, "highest_plasma_frequency_eV": 3.36, "resistivity_times_mean_free_path_along_best_axis_1e-16_ohm_m2": 16.9, "resistivity_times_mean_free_path_along_worst_axis_1e-16_ohm_m2": 17.0}, "structure": {"cell": {"a": 7.566, "c": 5.248}, "sites": [["Nb", "2c", "1/3", "2/3", 0], ["Nb", "2d", "1/3", "2/3", 0.5], ["Nb", "6k", 0.2415, 0, 0.2441], ["Si", "6k", 0.3998, 0, 0.7412], ["C", "1a", 0, 0, 0]], "relaxed_in": "r²SCAN", "starting_structure": "a guess, made by putting other elements into another crystal's structure, and relaxing or resizing it with learned potentials"}, "ground_state": {"method": "r²SCAN", "program": "dft", "energy_above_hull_meV_per_atom": 0, "magnetic_order": "none"}, "notes_on_the_results": {"notes": ["The plasma frequency is 3.34 eV in the ab plane and 3.36 along c, with a root mean square of 3.35. On their own k-mesh, these sums have 0.49 states per eV and atom at the Fermi level.", "The resistivity times λ is 16.9 × 10⁻¹⁶ Ω m² in the ab plane and 17.0 along c, with a harmonic mean of 16.9."]}, "run_times": {"this_property": ["r²SCAN single point with band energies, 5 runs (17 atoms, 162 k-points): from 10 s (bands at 44 k-points) to 23 s (bands at 320 k-points) on 16 vCPUs (AMD EPYC), summing to 92 s.", "BoltzTraP2, band interpolation and Boltzmann transport, 3 runs (17 atoms): from 3 s (7 bands, 44 irreducible k-points) to 4 s (9 bands, 256 irreducible k-points) on 4 vCPUs (AMD EPYC), summing to 10 s.", "Together these used 25 vCPU-minutes."]}}